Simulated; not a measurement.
{"property": "nucleation of a metal on a surface: a small cluster, flat against heaped", "metal": "Sn", "atoms": 5, "substrate": "Ti(0001)", "series": ["Sn clusters on Ti(0001), by the number of atoms", "Clusters of 5 atoms on Ti(0001), by the metal", "Clusters of 5 Sn atoms, by the substrate"], "slab": "The slab was cut from the bulk crystal, and its lowest 32 atoms are held. Its cell has 64 atoms.", "method": "Plane-wave PAW DFT, with a dipole correction, a 3×3 k-mesh and 0.15 eV of Gaussian smearing, from which the energies are extrapolated to none. PBEsol (cutoff 420 eV) chose the structures. r²SCAN+rVV10 (450 eV) and RPBE (420 eV) relaxed those again wherever they give a value, with no wider search. Each of these has its own lattice constant, with r²SCAN+rVV10's c/a. In the DFT code each final energy had a search for lower electronic states with collinear spins, which doesn't try every magnetic order. There is no spin–orbit, zero-point or thermal term, and no vibrations were calculated. The free atom is in each method's lowest state, which needn't be the real atom's.", "search": "The learned potentials PET-MAD-S v1.6.0 and PET-OMat-S v1.0.0 (with D3) relaxed 200 random, grown and altered starts, and any that split or came within 4.3 Å of its periodic image was dropped. PBEsol at 420 eV on a 2×2 k-mesh shifted off Γ began to relax 20 of their low structures, and went on with 8, of which 4 had the full settings. A potential also chose some of the relaxations' steps, but every structure here ends on DFT's own forces (at most 0.06 eV/Å, or 0.08 in the other relaxed methods).", "definitions": "A cluster is heaped if an atom sits on top of others, or stands over 1.2 Å above one and clearly further from the slab, so an upright one counts. Any other is called flat, and can be tilted, puckered or even three-dimensional. Either may be a saddle. One under which a bond of the slab has parted counts apart, as reacted. Reactions, alloying and defects weren't searched for. But for their difference, the energies are of the lower of flat and heaped, and a positive binding is a gain.", "known_errors": "This method missed our own marks against measurements. In r²SCAN+rVV10, dimers' binding on metals had a median error of 47% (0.09 eV; always guessing the measured median gives 34%), too strong in 6 of 14, with the right sign in 10 of 11 changes over 0.1 eV. Lone atoms' binding, nearly all on metals, had a median error of 26% (0.53 eV; always guessing the measured median gives 15%), too strong in 21 of 26, with the right sign in 48 of 62 changes over 0.1 eV. Whether the flat cluster of six is the lower gave the observed wetting in 50 of 59 pairs, and wrongly said 'wets' in 9 and 'does not wet' in 0, while guessing that metals alone are wetted gets 50. No nitride, silica or passivated face was among these. A search of twice the effort from another seed, on 25 random pairs of this sort, ended over 0.1 eV lower for 8 of 129 structures and as much higher for 1 (by at most 1.2 eV, or 11% of that one's binding against free atoms). It found 6 forms that the first hadn't, and missed 3. With a denser mesh (and a metal one layer thicker) or a wider sheet, the binding per atom of 12 clusters of four against free atoms moved by at most 0.09 eV (2%). Heaped less flat moved by at most 0.11 eV (10% of its mean size), but for one case whose new search missed the lowest heap, by 2.0 eV.", "doubts": ["Some of these results are doubtful; see the notes after them."], "energies_eV": {"heaped less flat, for the whole cluster (positive if flat is lower)": {"PBEsol": 0.76, "r²SCAN+rVV10": 0.52, "RPBE": 0.54}, "binding per atom, against lone adatoms": {"PBEsol": 0.14, "r²SCAN+rVV10": 0.11, "RPBE": 0.01}, "binding of the last atom, against a lone adatom": {"PBEsol": 0.14, "r²SCAN+rVV10": 0.11, "RPBE": -0.02}, "binding per atom, against free atoms": {"PBEsol": 4.7, "r²SCAN+rVV10": 4.43, "RPBE": 3.79}, "binding against two clusters, of 3 and 2 atoms": {"PBEsol": 0.11, "r²SCAN+rVV10": 0.01, "RPBE": -0.12}}, "agreement_on_the_sign": {"heaped less flat, for the whole cluster (positive if flat is lower)": "all 3 methods agree", "binding per atom, against lone adatoms": "too close to tell, as a value is within 0.04 eV of zero"}, "structures_in_PBEsol": {"surface_cell_ang": [[11.6, 0.0], [5.8, 10.05]], "flat": {"shape": "planar", "raised_atoms": 0, "distances_between_neighbours_ang": [2.96, 2.99, 3.12, 3.14, 3.22], "each_atom's_nearest_in_the_slab_ang": ["Ti 2.70, Ti 2.96", "Ti 2.65, Ti 2.99", "Ti 2.70, Ti 3.10", "Ti 2.86, Ti 2.96, Ti 3.02", "Ti 2.80, Ti 2.89, Ti 3.22"], "heights_over_the_clean_slab's_highest_atom_but_H_ang": [2.21, 2.19, 2.25, 2.39, 2.32], "largest_move_of_a_slab_atom_but_H_ang": 0.32, "atoms'_Hirshfeld_moments_muB": [0.0, 0.0, 0.0, 0.0, 0.0], "moment_of_the_cell_muB": 10.9, "work_function_eV": 4.62, "binding_within_the_cluster_lifted_off_and_frozen_eV": 9.74, "binding_of_that_frozen_cluster_to_the_slab_eV": 13.77, "distance_to_its_periodic_image_ang": 5.9, "atoms_from_its_middle_ang": ["Sn 3.87 0.59 -0.06", "Sn -1.19 -3.42 -0.08", "Sn -1.63 2.64 -0.02", "Sn -1.94 -0.56 0.11", "Sn 0.88 0.75 0.05"], "nearest_slab_atoms_ang": ["Ti -0.76 -4.41 -2.50", "Ti -2.26 3.28 -2.57", "Ti 5.13 0.71 -2.45", "Ti 2.14 0.75 -2.45", "Ti -2.22 -1.86 -2.42", "Ti -0.75 0.73 -2.34", "Ti -3.49 0.79 -2.01", "Ti 0.62 3.14 -2.09", "Ti 0.59 -1.75 -2.03", "Ti 3.57 -1.77 -2.18", "Ti 3.64 3.04 -2.11", "Ti -3.56 -4.31 -2.18"]}, "heaped": {"shape": "three-dimensional", "raised_atoms": 1, "distances_between_neighbours_ang": [2.89, 2.91, 2.91, 2.92, 3.62, 3.62], "each_atom's_nearest_in_the_slab_ang": ["Ti 2.59", "Ti 2.67, Ti 3.03", "Ti 2.59", "Ti 2.72, Ti 2.87", "Ti 3.99"], "heights_over_the_clean_slab's_highest_atom_but_H_ang": [2.16, 2.19, 2.13, 2.31, 4.14], "largest_move_of_a_slab_atom_but_H_ang": 0.38, "atoms'_Hirshfeld_moments_muB": [0.0, 0.0, 0.0, 0.0, 0.0], "moment_of_the_cell_muB": 11.9, "work_function_eV": 4.31, "binding_within_the_cluster_lifted_off_and_frozen_eV": 10.11, "binding_of_that_frozen_cluster_to_the_slab_eV": 12.64, "distance_to_its_periodic_image_ang": 5.9, "atoms_from_its_middle_ang": ["Sn 2.66 -0.73 -0.43", "Sn -1.93 3.50 -0.40", "Sn -0.72 -2.69 -0.46", "Sn -0.56 0.93 -0.28", "Sn 0.55 -1.01 1.56"], "nearest_slab_atoms_ang": ["Ti -1.09 -3.27 -2.95", "Ti 3.38 -0.65 -2.92", "Ti -2.59 4.51 -2.78", "Ti -1.09 1.85 -2.79", "Ti 0.43 -0.70 -2.42", "Ti 1.77 -3.06 -2.39", "Ti 0.32 4.34 -2.48", "Ti -3.83 1.96 -2.44", "Ti -2.38 -0.70 -2.42", "Ti 1.79 1.74 -2.40"]}}, "lone_adatom": {"binding_against_the_free_atom_eV": {"PBEsol": 4.56, "r²SCAN+rVV10": 4.32, "RPBE": 3.78}, "in_PBEsol": {"each_atom's_nearest_in_the_slab_ang": ["Ti 2.74, Ti 2.80, Ti 2.88"], "heights_over_the_clean_slab's_highest_atom_but_H_ang": [2.18], "largest_move_of_a_slab_atom_but_H_ang": 0.17, "atoms'_Hirshfeld_moments_muB": [0.0], "moment_of_the_cell_muB": 15.2, "work_function_eV": 4.52}}, "free_atom's_unpaired_electrons": {"PBEsol": 2.0, "r²SCAN+rVV10": 2.0, "RPBE": 2.0}, "clean_slab_in_PBEsol": {"work_function_eV": 4.47}, "other_runs": "Those of the lone adatom, the clean slab and the other references are in this pair's record of two atoms, and each smaller cluster's in its own.", "notes_on_the_results": {"doubts": ["The program questioned the state or energy of the lone adatom in PBEsol (unconfirmed_state), the flat cluster of 4 in PBEsol (unconfirmed_state), the heaped cluster of 4 in PBEsol (unconfirmed_state), the flat cluster in PBEsol (unconfirmed_state), the heaped cluster in PBEsol (unconfirmed_state), the clean slab in PBEsol (unconfirmed_state) and the free atom in PBEsol (fractionally_occupied_shell).", "The clean slab is magnetic in PBEsol, r²SCAN+rVV10 and RPBE, which may be an artefact, and the energies there include whatever of that magnetism the metal quenches."]}, "run_times": ["search for a cluster's structures on the learned potential PET-MAD-S v1.6.0 (69 atoms): 364 s on 8 vCPUs (Intel Xeon).", "search for a cluster's structures on the learned potential PET-OMat-S v1.0.0 (69 atoms): 298 s on 8 vCPUs (AMD EPYC).", "PBEsol points of a first look at a cluster (first steps chosen on PET-MAD-S v1.6.0, corrected to them), in the DFT code, 10 runs (69 atoms): 256 to 670 s each on 8 vCPUs (AMD EPYC, AMD EPYC 9755, Intel Xeon).", "PBEsol points of a first look at a cluster (first steps chosen on PET-OMat-S v1.0.0, corrected to them), in the DFT code, 10 runs (69 atoms): 190 to 627 s each on 8 vCPUs (AMD EPYC, AMD EPYC 9755, Intel Xeon).", "PBEsol points that relax a cluster (first steps chosen on PET-OMat-S v1.0.0, corrected to them), in the DFT code (69 atoms): 638 s on 8 vCPUs (Intel Xeon).", "PBEsol points that relax a cluster (first steps chosen on PET-MAD-S v1.6.0, corrected to them), in the DFT code (69 atoms): 329 s on 8 vCPUs (AMD EPYC 9755).", "PBEsol points that relax a cluster, with the search for lower states (first steps chosen on PET-OMat-S v1.0.0, corrected to them), in the DFT code, 2 runs (69 atoms): 2,253 to 2,257 s each on 16 vCPUs (Intel Xeon).", "PBEsol points that relax a cluster, with the search for lower states (first steps chosen on PET-MAD-S v1.6.0, corrected to them), in the DFT code, 2 runs (69 atoms): 2,221 to 2,381 s each on 16 vCPUs (AMD EPYC, AMD EPYC 9755).", "r²SCAN+rVV10 points that relax a cluster, with the search for lower states (first steps chosen on PET-OMat-S v1.0.0, corrected to them), in the DFT code (69 atoms): 1,365 s on 16 vCPUs (AMD EPYC 9755).", "RPBE points that relax a cluster, with the search for lower states (first steps chosen on PET-OMat-S v1.0.0, corrected to them), in the DFT code (69 atoms): 638 s on 16 vCPUs (Intel Xeon 6975P-C).", "PBEsol single points of a cluster lifted off its slab, with the search for lower states, in the DFT code, 2 runs (5 atoms): 30 to 32 s each on 8 vCPUs (AMD EPYC 9755).", "r²SCAN+rVV10 points that relax a cluster, with the search for lower states (first steps chosen on PET-MAD-S v1.6.0, corrected to them), in the DFT code (69 atoms): 648 s on 16 vCPUs (AMD EPYC).", "RPBE points that relax a cluster, with the search for lower states (first steps chosen on PET-MAD-S v1.6.0, corrected to them), in the DFT code (69 atoms): 857 s on 16 vCPUs (Intel Xeon)."]}